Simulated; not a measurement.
{"subject": "Diffusion of the Si vacancy along the (111) twin boundary of NiSi (MnP type)", "series": ["Vacancies, alone or with a guest, diffusing along the (111) twin boundary of NiSi (MnP type), in which the moving element changes", "Diffusion of the Si vacancy along grain boundaries of NiSi (MnP type), in which the boundary changes"], "method": "Plane-wave PAW r²SCAN, at a cutoff of 480 eV, with no spin–orbit coupling, zero-point energy, tunnelling or entropy. The periodic cell has 240 sites and one defect, 10.1 Å from its images. Its size is fixed, as are the atoms at its second boundary, 12.7 Å away. The perfect crystal's cell has 96 sites, and meshes that are about as dense. A learned potential proposed the defect's forms and the hops between them, some of several atoms at once, within about 4.5 Å of the boundary. An optimiser of ours then relaxed on r²SCAN's forces the forms that might be lowest, and the forms and saddles of the lowest routes, aiming at 0.03 eV/Å, on 4 k-points and with a Gaussian smearing of 0.25 eV. Those runs had no spin. Hops in which atoms pass from site to site in a ring round the cell, or that take an antisite about half its width from the rest of the defect, were left out. Each relaxed hop was traced from end to end, in steps that move no atom by more than about 1 Å, so a short one may have no points but its ends and its top. No frequencies were calculated. Each energy is a single point on 21 k-points, with a search for lower electronic states, extrapolated from a smearing of 0.15 eV. There the program solves a few k-points and interpolates to the rest, and the search's trials take a coarser mesh. The other methods are such single points on r²SCAN's deciding structures, on 21 k-points, scaled to their own volume of NiSi: PBEsol (360 eV, lengths × 0.9978) and RPBE (360 eV, lengths × 1.0162). Lengths, charges and moments are r²SCAN's. A route is a chain of hops that carries the defect on without end, at least partly along the named direction, and its migration barrier is its highest point over that defect's lowest form. Either element could hop into the vacancy, making antisites near it (up to three in the search's starts), so the defect is any such group that lacks one Si atom, and it travels whole. Routes that need a second vacancy are left out. The clean boundary has the crystal's composition, and a strongly bound defect may mean that a real one doesn't. Each migration barrier counts from the lowest state in its own cell, so where the boundary binds the mover it can have a higher one than the crystal and still carry more.", "known_errors": "In random cases without a gap, a second search, twice as hard and on another potential, changed the easiest direction's value by 0.03 eV on average (2% of the mean value), and by over 0.1 eV in 4 of 32, and the other direction's by 0.02 eV on average (1% of the mean value), and by over 0.1 eV in 3 of 32. In tests, mostly of metals' grain boundaries, a new search in a cell of about twice the area changed the easiest direction's value by 0.15 eV on average (8% of the mean value), and by over 0.1 eV in 7 of 12, and the other direction's by 0.13 eV on average (6% of the mean value), and by over 0.1 eV in 3 of 11. One ordered boundary or interface at 0 K isn't a real one, which is more disordered and has many routes. ", "lab_check": "Too few measurements could be compared to pass or fail our migration barriers in conducting compounds. The mean error of r²SCAN was 1.56 eV for 3 loosely measured activation energies of guests in films of TiN (205% of their size, with all of ours too high). Such measurements disagree widely, and a film may have open gaps between its grains.", "clean_boundary": {"method": "r²SCAN", "crystal": "MnP type", "disorientation_deg": 83.43, "energy_J_m2": 0.748, "excess_volume_A": 0.21, "work_of_separation_J_m2": 3.09, "roomiest_hole_radius_A": 2.15, "roomiest_hole_radius_in_the_bulk_A": 1.93, "repeat_in_coincidence_cells": 1, "found_by": "A search of 1,863 trials on interatomic potentials, ranked by the learned PET-MAD, varied the grains' slide, the boundary's number of atoms and its repeat, at the crystal's composition. r²SCAN relaxed the lowest candidates, and this is the lowest of those that ended soundly, or the simplest that ties with it.", "parted_faces": "That work of separation is to the faces that its cut leaves. "}, "in_the_perfect_crystal": [{"defect": "the Si vacancy", "searched": {"PET-MAD": {"starts": 283, "forms": 169, "paths": 51}, "r²SCAN": {"forms": 7, "paths": 1}}, "forms": [{"form": "A", "emptiest_Si_site_before_it_was_emptied": {"neighbours_A": {"Ni": [2.26, 2.31, 2.31, 2.36, 2.39, 2.39], "Si": [2.65, 2.65]}, "next_atom_beyond_those_A": 3.16, "Voronoi_volume_A3": 12.3}, "nearest_atom_to_that_site_now_A": 2.25, "over_the_lowest_form_eV": {"r²SCAN": 0.0}}, {"form": "B", "antisites": ["Ni on Si, 2.4 Å from the empty site"], "element_of_the_empty_site": "Ni", "emptiest_Ni_site_before_it_was_emptied": {"neighbours_A": {"Si": [2.26, 2.31, 2.31, 2.36, 2.39, 2.39], "Ni": [2.64, 2.64, 2.69, 2.69]}, "next_atom_beyond_those_A": 3.34, "Voronoi_volume_A3": 11.5}, "nearest_atom_to_that_site_now_A": 1.88, "over_the_lowest_form_eV": {"r²SCAN": 1.13}}, {"form": "C", "emptiest_Si_site_before_it_was_emptied": {"neighbours_A": {"Ni": [2.26, 2.31, 2.31, 2.36, 2.39, 2.39], "Si": [2.65, 2.65]}, "next_atom_beyond_those_A": 3.16, "Voronoi_volume_A3": 12.3}, "nearest_atom_to_that_site_now_A": 1.8, "host_atoms_well_off_their_sites": 1, "over_the_lowest_form_eV": {"r²SCAN": 1.26}}, {"form": "D", "antisites": ["Ni on Si, 4.7 Å from the empty site"], "element_of_the_empty_site": "Ni", "emptiest_Ni_site_before_it_was_emptied": {"neighbours_A": {"Si": [2.26, 2.31, 2.31, 2.36, 2.39, 2.39], "Ni": [2.64, 2.64, 2.69, 2.69]}, "next_atom_beyond_those_A": 3.34, "Voronoi_volume_A3": 11.5}, "nearest_atom_to_that_site_now_A": 2.08, "over_the_lowest_form_eV": {"r²SCAN": 1.77}}, {"form": "E", "antisites": ["Ni on Si, 4.0 Å from the empty site"], "element_of_the_empty_site": "Ni", "emptiest_Ni_site_before_it_was_emptied": {"neighbours_A": {"Si": [2.26, 2.31, 2.31, 2.36, 2.39, 2.39], "Ni": [2.64, 2.64, 2.69, 2.69]}, "next_atom_beyond_those_A": 3.34, "Voronoi_volume_A3": 11.5}, "nearest_atom_to_that_site_now_A": 2.12, "over_the_lowest_form_eV": {"r²SCAN": 1.79}}, {"form": "F", "antisites": ["Ni on Si, 3.8 Å from the empty site"], "element_of_the_empty_site": "Ni", "emptiest_Ni_site_before_it_was_emptied": {"neighbours_A": {"Si": [2.26, 2.31, 2.31, 2.36, 2.39, 2.39], "Ni": [2.64, 2.64, 2.69, 2.69]}, "next_atom_beyond_those_A": 3.34, "Voronoi_volume_A3": 11.5}, "nearest_atom_to_that_site_now_A": 2.08, "over_the_lowest_form_eV": {"r²SCAN": 1.8}}], "main_hops": [{"hop": 1, "between_forms": ["A", "A"], "atoms_that_move_A": [["Si", 2.42]], "Si_at_the_top": {"neighbours_A": {"Ni": [2.13, 2.15]}, "next_atom_beyond_those_A": 2.46, "Voronoi_volume_A3": 14.4, "Bader_charge_e": 0.64}, "top_over_its_two_ends_eV": {"r²SCAN": [0.96, 0.96]}, "top_over_the_lowest_form_eV": {"r²SCAN": 0.96}}], "lowest_route_in_any_direction": {"hops_in_a_repeat": 2, "repeat_A": 3.34, "highest_hop": 1, "migration_barrier_eV": {"r²SCAN": 0.96, "PBEsol": 0.95, "RPBE": 0.88}}}], "at_the_boundary": [{"defect": "the Si vacancy", "searched": {"PET-MAD": {"starts": 791, "forms": 282, "paths": 925}, "r²SCAN": {"forms": 12, "paths": 8, "further_tops_looked_at": 20}}, "forms": [{"form": "A", "emptiest_Si_site_before_it_was_emptied": {"height_A": 1.13, "neighbours_A": {"Ni": [2.24, 2.28, 2.33, 2.34, 2.58], "Si": [2.27, 2.55]}, "next_atom_beyond_those_A": 3.12, "Voronoi_volume_A3": 12.8}, "nearest_atom_to_that_site_now_A": 1.16, "host_atoms_well_off_their_sites": 1, "over_the_lowest_form_eV": {"r²SCAN": 0.0}}, {"form": "B", "emptiest_Si_site_before_it_was_emptied": {"height_A": 1.33, "neighbours_A": {"Ni": [2.24, 2.28, 2.3, 2.36, 2.38], "Si": [2.65, 2.65, 2.67]}, "next_atom_beyond_those_A": 3.18, "Voronoi_volume_A3": 13.1}, "nearest_atom_to_that_site_now_A": 1.46, "host_atoms_well_off_their_sites": 1, "over_the_lowest_form_eV": {"r²SCAN": 0.3}}, {"form": "C", "emptiest_Si_site_before_it_was_emptied": {"height_A": 1.3, "neighbours_A": {"Ni": [2.32, 2.32, 2.32, 2.32, 2.33, 2.46], "Si": [2.6, 2.65]}, "next_atom_beyond_those_A": 3.12, "Voronoi_volume_A3": 12.5}, "nearest_atom_to_that_site_now_A": 1.4, "host_atoms_well_off_their_sites": 1, "over_the_lowest_form_eV": {"r²SCAN": 0.36}}, {"form": "D", "emptiest_Si_site_before_it_was_emptied": {"height_A": 3.81, "neighbours_A": {"Ni": [2.27, 2.31, 2.33, 2.33, 2.36, 2.38], "Si": [2.66, 2.68]}, "next_atom_beyond_those_A": 3.17, "Voronoi_volume_A3": 12.3}, "nearest_atom_to_that_site_now_A": 2.25, "over_the_lowest_form_eV": {"r²SCAN": 0.41}}, {"form": "E", "emptiest_Si_site_before_it_was_emptied": {"height_A": 3.89, "neighbours_A": {"Ni": [2.25, 2.28, 2.32, 2.36, 2.37, 2.4], "Si": [2.65, 2.66]}, "next_atom_beyond_those_A": 3.16, "Voronoi_volume_A3": 12.3}, "nearest_atom_to_that_site_now_A": 2.21, "over_the_lowest_form_eV": {"r²SCAN": 0.44}}, {"form": "F", "emptiest_Si_site_before_it_was_emptied": {"height_A": 1.33, "neighbours_A": {"Ni": [2.24, 2.28, 2.3, 2.36, 2.38], "Si": [2.65, 2.65, 2.67]}, "next_atom_beyond_those_A": 3.18, "Voronoi_volume_A3": 13.1}, "nearest_atom_to_that_site_now_A": 2.17, "over_the_lowest_form_eV": {"r²SCAN": 0.48}}, {"form": "G", "atoms_between_sites": ["Ni", "Si"], "element_of_the_empty_site": "Ni", "emptiest_Ni_site_before_it_was_emptied": {"height_A": 1.3, "neighbours_A": {"Si": [2.23, 2.24, 2.32, 2.33, 2.33], "Ni": [2.6, 2.62, 2.67, 2.75]}, "next_atom_beyond_those_A": 3.16, "Voronoi_volume_A3": 11.9}, "nearest_atom_to_that_site_now_A": 1.95, "host_atoms_well_off_their_sites": 2, "over_the_lowest_form_eV": {"r²SCAN": 0.49}}, {"form": "H", "antisites": ["Si on Ni, 2.2 Å from the empty site"], "atoms_between_sites": ["Ni", "Si"], "element_of_the_empty_site": "Si", "emptiest_Si_site_before_it_was_emptied": {"height_A": 1.33, "neighbours_A": {"Ni": [2.24, 2.28, 2.3, 2.36, 2.38], "Si": [2.65, 2.65, 2.67]}, "next_atom_beyond_those_A": 3.18, "Voronoi_volume_A3": 13.1}, "nearest_atom_to_that_site_now_A": 1.84, "host_atoms_well_off_their_sites": 2, "over_the_lowest_form_eV": {"r²SCAN": 0.79}}, {"form": "I", "atoms_between_sites": ["Ni"], "element_of_the_empty_site": "Ni", "emptiest_Ni_site_before_it_was_emptied": {"height_A": 1.3, "neighbours_A": {"Si": [2.23, 2.24, 2.32, 2.33, 2.33], "Ni": [2.6, 2.62, 2.67, 2.75]}, "next_atom_beyond_those_A": 3.16, "Voronoi_volume_A3": 11.9}, "nearest_atom_to_that_site_now_A": 2.01, "host_atoms_well_off_their_sites": 1, "over_the_lowest_form_eV": {"r²SCAN": 0.99}}], "main_hops": [{"hop": 1, "between_forms": ["D", "E"], "atoms_that_move_A": [["Si", 2.48]], "Si_at_the_top": {"height_A": 3.58, "neighbours_A": {"Ni": [2.15, 2.17]}, "next_atom_beyond_those_A": 2.45, "Voronoi_volume_A3": 14.2}, "top_over_its_two_ends_eV": {"r²SCAN": [0.97, 0.93]}, "top_over_the_lowest_form_eV": {"r²SCAN": 1.37}}, {"hop": 2, "between_forms": ["I", "F"], "atoms_that_move_A": [["Ni", 2.37]], "Ni_at_the_top": {"height_A": 0.69, "neighbours_A": {"Si": [2.25, 2.27, 2.31, 2.72], "Ni": [2.47, 2.52, 2.63]}, "next_atom_beyond_those_A": 2.98, "Voronoi_volume_A3": 14.6}, "top_over_its_two_ends_eV": {"r²SCAN": [0.39, 0.89]}, "top_over_the_lowest_form_eV": {"r²SCAN": 1.38}}, {"hop": 3, "between_forms": ["A", "D"], "atoms_that_move_A": [["Si", 2.99], ["Si", 1.11]], "Si_at_the_top": {"height_A": 2.1, "neighbours_A": {"Ni": [2.17, 2.18, 2.19, 2.31], "Si": [2.29, 2.52]}, "next_atom_beyond_those_A": 2.85, "Voronoi_volume_A3": 12.4}, "top_over_its_two_ends_eV": {"r²SCAN": [1.46, 1.05]}, "top_over_the_lowest_form_eV": {"r²SCAN": 1.46}}, {"hop": 4, "between_forms": ["H", "I"], "atoms_that_move_A": [["Si", 2.21], ["Si", 1.17]], "Si_at_the_top": {"height_A": 1.25, "neighbours_A": {"Ni": [2.17, 2.3, 2.56, 2.63], "Si": [2.29, 2.42, 2.46]}, "next_atom_beyond_those_A": 3.07, "Voronoi_volume_A3": 13.7}, "top_over_its_two_ends_eV": {"r²SCAN": [0.73, 0.53]}, "top_over_the_lowest_form_eV": {"r²SCAN": 1.52}}], "lowest_route_along_[1-10]": {"hops_in_a_repeat": 8, "repeat_A": {"[1-10]": 1.83, "normal to [1-10]": 6.23}, "highest_hop": 4, "migration_barrier_eV": {"r²SCAN": 1.52, "PBEsol": 1.65, "RPBE": 1.36}}, "lowest_route_along_the_normal_to_[1-10]": {"hops_in_a_repeat": 8, "repeat_A": {"[1-10]": 1.83, "normal to [1-10]": 6.23}, "highest_hop": 4, "migration_barrier_eV": {"r²SCAN": 1.52, "PBEsol": 1.65, "RPBE": 1.36}}}], "result": {"in the perfect crystal": {"migration_barrier_eV": {"r²SCAN": 0.96, "PBEsol": 0.95, "RPBE": 0.88}}, "along [1-10]": {"migration_barrier_eV": {"r²SCAN": 1.52, "PBEsol": 1.65, "RPBE": 1.36}}, "along the normal to [1-10]": {"migration_barrier_eV": {"r²SCAN": 1.52, "PBEsol": 1.65, "RPBE": 1.36}}, "segregation_energy_eV_negative_if_bound": {"r²SCAN": -0.2, "PBEsol": -0.55, "RPBE": -0.25}, "easiest_top_over_the_lowest_state_in_the_perfect_crystal_eV": {"r²SCAN": 1.32, "PBEsol": 1.11, "RPBE": 1.11}, "easiest_direction_less_the_perfect_crystal_eV": {"r²SCAN": 0.56, "PBEsol": 0.7, "RPBE": 0.48}, "agreement": "The methods agree on the sign. In r²SCAN, PBEsol and RPBE the migration barrier is higher along the boundary. They span 0.22 eV, or 31% of the largest.", "with_the_segregation_energy_counted": {"about": "That difference plus the segregation energy is the change in the activation energy of the flux that this defect carries, while it's dilute and in equilibrium with the perfect crystal. A strongly bound one soon fills its sites, and then gains less. Another defect may carry more.", "easiest_direction_less_the_perfect_crystal_eV": {"r²SCAN": 0.36, "PBEsol": 0.15, "RPBE": 0.23}, "agreement": "The methods agree on the sign. In r²SCAN, PBEsol and RPBE that flux has a higher activation energy along the boundary. They span 0.21 eV, or 58% of the largest."}, "log10_rates": {"about": "The common logarithm of (kT/h) exp(−E/kT), per second, with that migration barrier as E. The prefactor is assumed, and entropies and correlation are left out, so it may be off by a few powers of ten. It's for a defect that is already there.", "at_100_C": {"easiest direction": {"r²SCAN": -7.6, "PBEsol": -9.4, "RPBE": -5.5, "spread": 3.9}, "perfect crystal": {"r²SCAN": -0.1, "PBEsol": 0.1, "RPBE": 1.0, "spread": 1.1}}, "at_400_C": {"easiest direction": {"r²SCAN": 1.8, "PBEsol": 0.8, "RPBE": 3.0, "spread": 2.2}, "perfect crystal": {"r²SCAN": 6.0, "PBEsol": 6.0, "RPBE": 6.6, "spread": 0.6}}}}, "structures": {"of": "the Si vacancy, at the boundary, relaxed in r²SCAN", "cell_A": [[10.3848, 6.2326, 0.0], [-7.9396, 6.2326, 0.0], [0.0, 0.0, 25.4229]], "boundary_at_z_A": 12.71, "symbols": "Ni Ni Ni Ni Ni Ni Ni Ni Ni Ni Ni Ni Ni Ni Ni Ni Ni Ni Si Si Si Si Si Si Si Si Si Si Si Si Si Si Si Si Si Si Si Si Si Si Si Si Ni Ni Ni Ni Ni Ni Ni Ni Ni Ni Ni Ni Ni Ni Ni Ni Ni Ni Ni Ni Ni Ni Ni Ni Ni Ni Ni Ni Ni Ni Ni Ni Ni Ni Ni Ni Ni Ni Ni Ni Ni Ni Ni Ni Ni Ni Ni Ni Ni Ni Ni Ni Ni Ni Ni Ni Ni Ni Ni Ni Ni Ni Ni Ni Ni Ni Ni Ni Ni Ni Ni Ni Ni Ni Ni Ni Ni Ni Ni Ni Ni Ni Ni Ni Ni Ni Ni Ni Ni Ni Ni Ni Ni Ni Ni Ni Ni Ni Ni Ni Ni Ni Si Si Si Si Si Si Si Si Si Si Si Si Si Si Si Si Si Si Si Si Si Si Si Si Si Si Si Si Si Si Si Si Si Si Si Si Si Si Si Si Si Si Si Si Si Si Si Si Si Si Si Si Si Si Si Si Si Si Si Si Si Si Si Si Si Si Si Si Si Si Si Si Si Si Si Si Si Si Si Si Si Si Si Si Si Si Si Si Si Si Si Si Si Si Si", "lowest_form_A": [[-0.79, 5.01, 0.0], [0.1, 1.31, 0.0], [2.18, 2.55, 1.3], [1.4, 5.04, 1.55], [1.4, 5.04, 23.87], [2.18, 2.55, 24.12], [-2.62, 11.25, 0.0], [-1.73, 7.55, 0.0], [0.35, 8.78, 1.3], [-0.43, 11.27, 1.55], [-0.43, 11.27, 23.87], [0.35, 8.78, 24.12], [3.48, 11.25, 0.0], [4.38, 7.55, 0.0], [6.46, 8.78, 1.3], [5.68, 11.27, 1.55], [5.68, 11.27, 23.87], [6.46, 8.78, 24.12], [3.91, 1.01, 1.13], [-0.04, 3.24, 1.3], [3.63, 4.26, 1.33], [1.5, 0.35, 1.65], [1.5, 0.35, 23.77], [3.63, 4.26, 24.09], [-0.04, 3.24, 24.12], [3.91, 1.01, 24.29], [2.08, 7.24, 1.13], [-1.87, 9.48, 1.3], [1.79, 10.5, 1.33], [-0.33, 6.58, 1.65], [-0.33, 6.58, 23.77], [1.79, 10.5, 24.09], [-1.87, 9.48, 24.12], [2.08, 7.24, 24.29], [8.19, 7.24, 1.13], [4.24, 9.48, 1.3], [7.9, 10.5, 1.33], [5.78, 6.58, 1.65], [5.78, 6.58, 23.77], [7.9, 10.5, 24.09], [4.24, 9.48, 24.12], [8.19, 7.24, 24.29], [5.38, 0.01, 2.5], [4.41, 2.53, 2.76], [0.42, 3.7, 3.69], [1.41, 0.02, 4.01], [3.54, 1.25, 5.0], [2.56, 3.74, 5.26], [-1.41, 4.97, 6.22], [5.67, 1.26, 6.58], [1.7, 2.5, 7.5], [0.72, 4.99, 7.78], [2.86, 6.21, 8.72], [3.85, 2.52, 9.05], [-0.11, 3.71, 9.99], [-1.07, 6.19, 10.41], [2.86, 1.19, 11.18], [2.05, 3.76, 11.5], [5.04, 1.24, 12.71], [4.15, 4.93, 12.71], [2.05, 3.76, 13.92], [2.86, 1.19, 14.24], [-1.07, 6.19, 15.01], [-0.11, 3.71, 15.43], [3.86, 2.52, 16.38], [2.86, 6.21, 16.7], [0.72, 4.99, 17.64], [1.7, 2.5, 17.92], [5.67, 1.26, 18.85], [-1.41, 4.97, 19.2], [2.56, 3.74, 20.17], [3.54, 1.25, 20.42], [1.41, 0.02, 21.41], [0.42, 3.7, 21.74], [4.41, 2.53, 22.66], [5.38, 0.01, 22.92], [3.55, 6.25, 2.49], [2.58, 8.76, 2.76], [-1.41, 9.93, 3.7], [-0.42, 6.25, 4.02], [1.7, 7.48, 5.02], [0.72, 9.97, 5.27], [-3.24, 11.2, 6.19], [3.84, 7.5, 6.54], [-0.14, 8.7, 7.53], [-1.12, 11.22, 7.74], [1.02, 12.46, 8.72], [1.99, 8.76, 9.09], [-1.98, 9.93, 9.97], [-2.97, 12.45, 10.25], [1.02, 7.4, 11.36], [0.25, 9.93, 11.43], [3.24, 7.46, 12.71], [2.34, 11.17, 12.71], [0.25, 9.93, 13.99], [1.02, 7.4, 14.06], [-2.97, 12.45, 15.18], [-1.97, 9.92, 15.46], [1.99, 8.76, 16.33], [1.02, 12.46, 16.7], [-1.12, 11.22, 17.68], [-0.14, 8.7, 17.89], [3.84, 7.5, 18.88], [-3.24, 11.2, 19.23], [0.72, 9.97, 20.15], [1.7, 7.48, 20.41], [-0.42, 6.25, 21.4], [-1.41, 9.93, 21.73], [2.57, 8.76, 22.66], [3.55, 6.25, 22.93], [9.66, 6.25, 2.5], [8.69, 8.76, 2.76], [4.69, 9.93, 3.68], [5.69, 6.25, 4.01], [7.82, 7.49, 5.01], [6.83, 9.98, 5.26], [2.86, 11.2, 6.19], [9.94, 7.51, 6.56], [5.97, 8.72, 7.49], [4.98, 11.22, 7.73], [7.12, 12.45, 8.72], [8.11, 8.77, 9.07], [4.13, 9.94, 9.96], [3.15, 12.47, 10.25], [7.14, 7.44, 11.18], [6.36, 9.91, 11.42], [9.34, 7.46, 12.71], [8.48, 11.17, 12.71], [6.36, 9.91, 14.0], [7.14, 7.44, 14.24], [3.16, 12.47, 15.17], [4.13, 9.94, 15.46], [8.11, 8.77, 16.35], [7.12, 12.45, 16.7], [4.98, 11.22, 17.69], [5.97, 8.72, 17.94], [9.94, 7.51, 18.87], [2.86, 11.2, 19.23], [6.83, 9.98, 20.16], [7.82, 7.49, 20.42], [5.69, 6.25, 21.41], [4.69, 9.93, 21.74], [8.68, 8.76, 22.66], [9.66, 6.24, 22.93], [2.13, 2.18, 3.51], [1.81, 5.49, 3.82], [4.28, 4.5, 3.9], [-0.31, 1.54, 4.26], [0.3, 3.45, 5.99], [1.81, 0.51, 6.33], [2.43, 5.73, 6.42], [3.96, 2.79, 6.76], [4.57, 4.68, 8.48], [-0.03, 1.76, 8.85], [2.44, 0.76, 8.92], [2.12, 4.05, 9.29], [2.7, 5.88, 11.06], [0.65, 2.02, 11.4], [4.26, 3.0, 11.41], [0.47, 5.42, 12.71], [4.26, 3.0, 14.02], [0.65, 2.02, 14.02], [2.7, 5.88, 14.36], [2.12, 4.05, 16.13], [2.44, 0.76, 16.5], [-0.03, 1.77, 16.57], [4.57, 4.68, 16.94], [3.96, 2.79, 18.66], [2.44, 5.72, 19.0], [1.81, 0.51, 19.09], [0.3, 3.45, 19.44], [-0.31, 1.54, 21.16], [4.28, 4.5, 21.52], [1.81, 5.49, 21.6], [2.13, 2.18, 21.91], [0.3, 8.41, 3.52], [-0.02, 11.72, 3.82], [2.44, 10.73, 3.9], [-2.14, 7.77, 4.27], [-1.53, 9.66, 6.0], [-0.01, 6.73, 6.37], [0.61, 11.97, 6.41], [2.12, 9.02, 6.79], [2.73, 10.93, 8.48], [-1.82, 7.9, 8.9], [0.62, 6.94, 9.06], [0.3, 10.3, 9.23], [0.93, 12.13, 11.07], [-1.19, 8.22, 11.41], [2.47, 9.23, 11.42], [-1.48, 11.47, 11.58], [-1.48, 11.46, 13.84], [2.47, 9.23, 14.0], [-1.19, 8.22, 14.01], [0.93, 12.13, 14.36], [0.3, 10.3, 16.2], [0.63, 6.93, 16.36], [-1.82, 7.9, 16.52], [2.73, 10.93, 16.94], [2.12, 9.02, 18.63], [0.61, 11.97, 19.01], [-0.01, 6.73, 19.06], [-1.53, 9.66, 19.43], [-2.14, 7.77, 21.15], [2.44, 10.73, 21.52], [-0.02, 11.72, 21.6], [0.3, 8.41, 21.91], [6.41, 8.41, 3.51], [6.09, 11.71, 3.82], [8.56, 10.73, 3.91], [3.96, 7.77, 4.26], [4.57, 9.66, 5.97], [6.09, 6.73, 6.33], [6.71, 11.97, 6.41], [8.24, 9.04, 6.79], [8.87, 10.96, 8.54], [4.25, 7.96, 8.83], [6.72, 6.98, 8.93], [6.4, 10.29, 9.22], [7.06, 12.11, 11.07], [4.92, 8.21, 11.38], [8.6, 9.26, 11.42], [4.64, 11.45, 11.58], [4.63, 11.45, 13.84], [8.6, 9.26, 14.01], [4.92, 8.21, 14.04], [7.06, 12.11, 14.35], [6.4, 10.29, 16.2], [6.72, 6.99, 16.5], [4.25, 7.96, 16.6], [8.87, 10.96, 16.88], [8.24, 9.04, 18.64], [6.71, 11.97, 19.01], [6.09, 6.73, 19.09], [4.57, 9.66, 19.45], [3.96, 7.77, 21.17], [8.56, 10.73, 21.51], [6.09, 11.71, 21.6], [6.41, 8.41, 21.91]], "top_of_the_easiest_route_A": [[-0.79, 5.01, 0.0], [0.1, 1.31, 0.0], [2.18, 2.55, 1.3], [1.4, 5.04, 1.55], [1.4, 5.04, 23.87], [2.18, 2.55, 24.12], [-2.62, 11.25, 0.0], [-1.73, 7.55, 0.0], [0.35, 8.78, 1.3], [-0.43, 11.27, 1.55], [-0.43, 11.27, 23.87], [0.35, 8.78, 24.12], [3.48, 11.25, 0.0], [4.38, 7.55, 0.0], [6.46, 8.78, 1.3], [5.68, 11.27, 1.55], [5.68, 11.27, 23.87], [6.46, 8.78, 24.12], [3.91, 1.01, 1.13], [-0.04, 3.24, 1.3], [3.63, 4.26, 1.33], [1.5, 0.35, 1.65], [1.5, 0.35, 23.77], [3.63, 4.26, 24.09], [-0.04, 3.24, 24.12], [3.91, 1.01, 24.29], [2.08, 7.24, 1.13], [-1.87, 9.48, 1.3], [1.79, 10.5, 1.33], [-0.33, 6.58, 1.65], [-0.33, 6.58, 23.77], [1.79, 10.5, 24.09], [-1.87, 9.48, 24.12], [2.08, 7.24, 24.29], [8.19, 7.24, 1.13], [4.24, 9.48, 1.3], [7.9, 10.5, 1.33], [5.78, 6.58, 1.65], [5.78, 6.58, 23.77], [7.9, 10.5, 24.09], [4.24, 9.48, 24.12], [8.19, 7.24, 24.29], [5.39, 0.01, 2.49], [4.42, 2.52, 2.76], [0.43, 3.68, 3.68], [1.42, 0.0, 4.01], [3.55, 1.23, 5.01], [2.58, 3.72, 5.24], [-1.39, 4.96, 6.2], [5.7, 1.23, 6.56], [1.72, 2.47, 7.48], [0.75, 4.97, 7.74], [2.92, 6.17, 8.65], [3.84, 2.51, 9.1], [-0.13, 3.72, 9.95], [-1.05, 6.14, 10.35], [2.97, 1.11, 11.13], [-0.12, 3.47, 12.59], [5.03, 1.23, 12.74], [4.17, 4.92, 12.66], [2.04, 3.78, 13.79], [2.85, 1.21, 14.24], [-1.13, 6.26, 15.12], [-0.17, 3.78, 15.3], [3.84, 2.55, 16.38], [2.83, 6.22, 16.68], [0.72, 5.0, 17.63], [1.69, 2.52, 17.91], [5.66, 1.28, 18.87], [-1.42, 4.99, 19.2], [2.55, 3.75, 20.17], [3.54, 1.26, 20.43], [1.41, 0.02, 21.42], [0.41, 3.71, 21.73], [4.41, 2.53, 22.67], [5.38, 0.02, 22.93], [3.56, 6.24, 2.49], [2.58, 8.76, 2.76], [-1.41, 9.92, 3.7], [-0.41, 6.24, 4.01], [1.72, 7.47, 5.0], [0.74, 9.96, 5.27], [-3.22, 11.16, 6.18], [3.86, 7.48, 6.52], [-0.12, 8.67, 7.54], [-1.07, 11.18, 7.72], [1.06, 12.42, 8.69], [2.03, 8.7, 9.09], [-1.9, 9.88, 9.94], [-2.85, 12.39, 10.15], [1.02, 7.21, 11.43], [0.28, 9.85, 11.43], [3.24, 7.49, 12.77], [2.35, 11.17, 12.68], [0.25, 9.95, 14.01], [1.03, 7.49, 14.21], [-2.98, 12.47, 15.19], [-2.02, 9.97, 15.45], [1.98, 8.8, 16.35], [1.02, 12.5, 16.7], [-1.13, 11.24, 17.7], [-0.14, 8.74, 17.94], [3.82, 7.51, 18.89], [-3.26, 11.21, 19.24], [0.72, 9.99, 20.17], [1.7, 7.49, 20.41], [-0.42, 6.26, 21.4], [-1.41, 9.94, 21.75], [2.57, 8.76, 22.66], [3.55, 6.25, 22.93], [9.66, 6.24, 2.5], [8.69, 8.76, 2.76], [4.7, 9.93, 3.68], [5.69, 6.24, 4.0], [7.83, 7.47, 4.99], [6.85, 9.96, 5.24], [2.88, 11.17, 6.2], [9.96, 7.49, 6.57], [6.02, 8.71, 7.46], [5.01, 11.19, 7.74], [7.12, 12.42, 8.74], [8.17, 8.74, 9.0], [4.16, 9.86, 9.97], [3.12, 12.41, 10.22], [7.14, 7.38, 11.14], [6.34, 9.89, 11.45], [9.27, 7.41, 12.71], [8.31, 11.19, 12.8], [6.32, 9.94, 14.04], [7.09, 7.42, 14.29], [3.16, 12.48, 15.21], [4.13, 9.97, 15.5], [8.11, 8.79, 16.35], [7.12, 12.48, 16.73], [4.98, 11.25, 17.71], [5.96, 8.74, 17.95], [9.94, 7.54, 18.85], [2.86, 11.22, 19.24], [6.83, 9.99, 20.16], [7.81, 7.5, 20.42], [5.68, 6.25, 21.42], [4.69, 9.94, 21.75], [8.68, 8.77, 22.66], [9.66, 6.25, 22.93], [2.14, 2.16, 3.51], [1.82, 5.47, 3.81], [4.28, 4.49, 3.89], [-0.3, 1.53, 4.26], [0.32, 3.42, 5.97], [1.83, 0.48, 6.35], [2.45, 5.71, 6.38], [3.97, 2.75, 6.78], [4.62, 4.61, 8.46], [0.04, 1.72, 8.91], [2.42, 0.74, 8.95], [2.13, 4.0, 9.26], [3.0, 6.12, 10.97], [4.32, 2.97, 11.39], [1.35, 4.6, 11.46], [0.2, 5.55, 13.42], [4.23, 3.02, 14.0], [0.7, 1.91, 13.94], [2.73, 5.89, 14.35], [2.08, 4.04, 16.07], [2.44, 0.78, 16.52], [-0.02, 1.83, 16.51], [4.53, 4.7, 16.95], [3.95, 2.81, 18.66], [2.43, 5.74, 19.0], [1.8, 0.54, 19.1], [0.3, 3.46, 19.43], [-0.32, 1.55, 21.15], [4.27, 4.5, 21.53], [1.81, 5.49, 21.61], [2.12, 2.19, 21.92], [0.31, 8.4, 3.51], [-0.01, 11.7, 3.82], [2.45, 10.72, 3.9], [-2.14, 7.75, 4.27], [-1.51, 9.62, 6.0], [0.01, 6.71, 6.35], [0.63, 11.96, 6.39], [2.13, 8.99, 6.78], [2.78, 10.9, 8.5], [-1.81, 7.86, 8.89], [0.66, 6.89, 9.03], [0.35, 10.26, 9.23], [0.96, 12.1, 11.05], [-1.18, 8.14, 11.41], [2.47, 9.18, 11.42], [-1.42, 11.41, 11.57], [-1.5, 11.48, 13.84], [2.48, 9.29, 14.02], [-1.22, 8.27, 14.04], [0.93, 12.14, 14.36], [0.28, 10.33, 16.21], [0.59, 7.0, 16.47], [-1.85, 7.99, 16.58], [2.72, 10.96, 16.96], [2.12, 9.04, 18.65], [0.61, 11.99, 19.01], [-0.02, 6.74, 19.07], [-1.54, 9.68, 19.46], [-2.14, 7.78, 21.17], [2.44, 10.74, 21.53], [-0.02, 11.73, 21.6], [0.3, 8.42, 21.91], [6.41, 8.4, 3.5], [6.1, 11.71, 3.82], [8.57, 10.73, 3.9], [3.97, 7.76, 4.24], [4.59, 9.65, 5.96], [6.11, 6.7, 6.31], [6.73, 11.94, 6.41], [8.26, 9.03, 6.74], [8.87, 10.93, 8.5], [4.3, 7.93, 8.8], [6.78, 6.96, 8.85], [6.42, 10.25, 9.23], [7.08, 12.08, 11.08], [4.93, 8.14, 11.38], [8.53, 9.19, 11.31], [4.6, 11.46, 11.56], [4.6, 11.46, 13.83], [8.48, 9.18, 14.0], [4.9, 8.23, 14.07], [6.99, 12.14, 14.4], [6.4, 10.32, 16.24], [6.7, 7.0, 16.53], [4.23, 7.98, 16.61], [8.87, 10.95, 16.88], [8.23, 9.06, 18.64], [6.71, 11.99, 19.03], [6.08, 6.75, 19.1], [4.56, 9.68, 19.46], [3.96, 7.78, 21.17], [8.55, 10.74, 21.51], [6.09, 11.72, 21.61], [6.41, 8.42, 21.91]]}, "run_times": ["search for forms and paths on the learned potential PET-MAD (239 atoms): 23,740 s on 16 vCPUs (AMD EPYC).", "r²SCAN relaxations of forms, paths and saddles in the DFT code, 31 runs (239 atoms): 99 to 3,531 s each on 16 vCPUs (AMD EPYC, Intel Xeon).", "search for forms and paths on the learned potential PET-MAD, 12 runs (95 to 239 atoms): 2 to 4,420 s each on 8 vCPUs (AMD EPYC, Intel Xeon).", "r²SCAN single point, with a search for lower electronic states, in the DFT code, 13 runs (239 atoms): 58 to 77 s each on one H100.", "PBEsol stresses of the perfect crystal, for its lattice, in the DFT code (8 atoms): 54 s on 16 vCPUs (AMD EPYC).", "PBEsol single point, with a search for lower electronic states, in the DFT code, 2 runs (239 atoms): 30 to 31 s each on one H100.", "RPBE stresses of the perfect crystal, for its lattice, in the DFT code (8 atoms): 49 s on 16 vCPUs (AMD EPYC).", "RPBE single point, with a search for lower electronic states, in the DFT code, 2 runs (239 atoms): 32 to 38 s each on one H100.", "r²SCAN single point, with a search for lower electronic states, in the DFT code (240 atoms): 58 s on one H200.", "PBEsol single point, with a search for lower electronic states, in the DFT code (240 atoms): 27 s on one H200.", "RPBE single point, with a search for lower electronic states, in the DFT code (240 atoms): 39 s on one H200.", "r²SCAN relaxations of forms, paths and saddles in the DFT code, 6 runs (95 atoms): 147 to 665 s each on 8 vCPUs (AMD EPYC).", "r²SCAN single point, with a search for lower electronic states, in the DFT code, 8 runs (95 to 96 atoms): 359 to 558 s each on 8 vCPUs (AMD EPYC).", "PBEsol single point, with a search for lower electronic states, in the DFT code, 3 runs (95 to 96 atoms): 172 to 238 s each on 8 vCPUs (AMD EPYC).", "RPBE single point, with a search for lower electronic states, in the DFT code, 3 runs (95 to 96 atoms): 156 to 223 s each on 8 vCPUs (AMD EPYC)."]}